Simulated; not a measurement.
{"series": "Adsorption of oxidants on hydroxylated β-Ga₂O₃(010), with 5.8 terminal OH and 5.8 bridging OH per nm²", "what_changes": "the oxidant", "about": "These values are gathered from the members' own records, and the series may have further members that aren't given here. A pair of members is compared in the methods that have both. The methods disagree on it if two put it in opposite orders, each by more than any stated margin, and it's otherwise too close to tell if one is within that margin. Signs are counted likewise. A percentage is null where the mean size is within the margin. Agreement between methods doesn't show that they're right.", "quantities": [{"quantity": "adsorption energy, in eV", "methods_and_checks": ["Plane-wave PAW DFT, with one adsorbate in a periodic slab's cell. A learned potential proposed the poses, r²SCAN+rVV10 relaxed the best, and the other functionals took its lowest structure, which they relaxed again on metals and left as it was elsewhere, so another form may be lower in them. Each value is for the lowest structure found in which the adsorbate stays whole, counted from the clean slab and the free adsorbate, and is negative for binding. A member that reacted in every start, or in effect in its lowest structure, is missing. Reactions weren't searched for and no barrier was calculated, so a member with no remark on a lower product may be only metastable too. Members can also differ in their cell, as each one's coverage shows, and unlike surfaces in their slab's thickness and in how fully they're ended."], "members": [{"member": "H2O", "note": "0.7 per nm²; O bonded to the surface's Ga at 2.07 Å, hydrogen-bonded; counted from a metastable form of the clean slab; its class is unchecked against measurements", "r²SCAN+rVV10": -0.98, "rev-vdW-DF2": -0.77, "RPBE-D3": -0.68, "HSE06-D3": -0.81, "ωB97M-V": -0.88}, {"member": "H2O2", "note": "0.7 per nm²; O bonded to the surface's Ga at 2.25 Å, hydrogen-bonded; counted from a metastable form of the clean slab; its class is unchecked against measurements", "r²SCAN+rVV10": -1.23, "rev-vdW-DF2": -1.0, "RPBE-D3": -0.89, "HSE06-D3": -0.98, "ωB97M-V": -1.11}, {"member": "O2", "note": "0.7 per nm²; no bond to the surface; counted from a metastable form of the clean slab; its class is unchecked against measurements", "r²SCAN+rVV10": -0.22, "rev-vdW-DF2": -0.13, "RPBE-D3": -0.11, "HSE06-D3": -0.12, "ωB97M-V": -0.19}, {"member": "O3", "note": "0.7 per nm²; O bonded to the surface's Ga at 2.27 Å; counted from a metastable form of the clean slab; its class is unchecked against measurements", "r²SCAN+rVV10": -0.57, "rev-vdW-DF2": -0.38, "RPBE-D3": -0.21, "HSE06-D3": -0.17, "ωB97M-V": -0.31}, {"member": "N2O", "note": "0.7 per nm²; no bond to the surface; counted from a metastable form of the clean slab; its class is unchecked against measurements", "r²SCAN+rVV10": -0.41, "rev-vdW-DF2": -0.28, "RPBE-D3": -0.25, "HSE06-D3": -0.31, "ωB97M-V": -0.41}, {"member": "CO2", "note": "0.7 per nm²; no bond to the surface; counted from a metastable form of the clean slab; its class is unchecked against measurements", "r²SCAN+rVV10": -0.42, "rev-vdW-DF2": -0.28, "RPBE-D3": -0.28, "HSE06-D3": -0.32, "ωB97M-V": -0.4}], "agreement": {"margin": 0.05, "all methods": {"on_each_member's_sign": {"agree": 6, "disagree": 0}, "on_each_pair's_order": {"agree": 11, "disagree": 2, "too_close_to_tell": 2}}, "rev-vdW-DF2 against r²SCAN+rVV10": {"on_each_member's_sign": {"agree": 6, "disagree": 0}, "on_each_pair's_order": {"agree": 14, "disagree": 0, "too_close_to_tell": 1}, "mean_difference": 0.165, "mean_absolute_difference_as_percent_of_the_mean_size": 25.8, "mean_absolute_difference_in_changes_between_members_as_percent_of_their_mean_size": 14.3}, "RPBE-D3 against r²SCAN+rVV10": {"on_each_member's_sign": {"agree": 6, "disagree": 0}, "on_each_pair's_order": {"agree": 12, "disagree": 1, "too_close_to_tell": 2}, "mean_difference": 0.235, "mean_absolute_difference_as_percent_of_the_mean_size": 36.8, "mean_absolute_difference_in_changes_between_members_as_percent_of_their_mean_size": 28.8}, "HSE06-D3 against r²SCAN+rVV10": {"on_each_member's_sign": {"agree": 6, "disagree": 0}, "on_each_pair's_order": {"agree": 11, "disagree": 2, "too_close_to_tell": 2}, "mean_difference": 0.187, "mean_absolute_difference_as_percent_of_the_mean_size": 29.2, "mean_absolute_difference_in_changes_between_members_as_percent_of_their_mean_size": 29.2}, "ωB97M-V against r²SCAN+rVV10": {"on_each_member's_sign": {"agree": 6, "disagree": 0}, "on_each_pair's_order": {"agree": 12, "disagree": 2, "too_close_to_tell": 1}, "mean_difference": 0.0883, "mean_absolute_difference_as_percent_of_the_mean_size": 13.8, "mean_absolute_difference_in_changes_between_members_as_percent_of_their_mean_size": 24.2}}}]}